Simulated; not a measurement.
{"solid": "Nb3B2", "about": "A crystal that was tested as a rival to conductors in their atomic layer deposition. It may be unstable, or no solid at these temperatures. It was relaxed from a database's structure, with no shaking. No other forms were searched, so this needn't be the lowest or the usual one.", "method": "Plane-wave PAW DFT, with no Hubbard U or spin–orbit coupling. rev-vdW-DF2 made the structures, and the other functionals are single points on those. Each energy had a search for lower electronic states, and is extrapolated to no smearing. optB88-vdW is close kin to rev-vdW-DF2, so their agreement shows little, and RPBE has no dispersion, which leaves layered and molecular crystals strained or unbound. Every functional's thermal terms come from rev-vdW-DF2's harmonic phonons (by phonopy), at a fixed volume, with no electronic, magnetic or configurational entropy. Melting, sublimation and other changes of phase are ignored.", "lab_check": "This sort of solid hasn't been checked against measurements here.", "formation_in_eV_an_atom": {"from": "solid Nb and α-boron", "static_energy": {"rev-vdW-DF2": -0.664, "r²SCAN+rVV10": -0.726, "optB88-vdW": -0.628, "RPBE": -0.657}, "agreement_on_that": "The methods agree on the sign, and range over 0.10 eV an atom, or 15% of their mean.", "enthalpy_at_298_K": {"rev-vdW-DF2": -0.672, "r²SCAN+rVV10": -0.734, "optB88-vdW": -0.636, "RPBE": -0.665}, "free_energy_at_200_°C": {"rev-vdW-DF2": -0.645, "r²SCAN+rVV10": -0.707, "optB88-vdW": -0.609, "RPBE": -0.638}, "free_energy_at_300_°C": {"rev-vdW-DF2": -0.64, "r²SCAN+rVV10": -0.702, "optB88-vdW": -0.604, "RPBE": -0.633}, "free_energy_at_400_°C": {"rev-vdW-DF2": -0.635, "r²SCAN+rVV10": -0.697, "optB88-vdW": -0.599, "RPBE": -0.628}}, "in_rev-vdW-DF2": {"space_group": "P4/mbm (127)", "volume_in_Å³_an_atom": 12.64, "shortest_distances_in_Å": {"B–B": 1.848, "B–Nb": 2.453, "Nb–Nb": 2.81}, "structure": {"cell": {"a_Å": 6.199, "b_Å": 6.199, "c_Å": 3.289, "alpha": 90.0, "beta": 90.0, "gamma": 90.0}, "fractional_positions": "Nb 0.0000 0.0000 0.0000; Nb 0.5000 0.5000 0.0000; Nb 0.8210 0.3210 0.5000; Nb 0.6790 0.8210 0.5000; Nb 0.3210 0.1790 0.5000; Nb 0.1790 0.6790 0.5000; B 0.6054 0.1054 0.0000; B 0.8946 0.6054 0.0000; B 0.1054 0.3946 0.0000; B 0.3946 0.8946 0.0000"}, "phonons": {"atoms_in_the_supercell": 40, "highest_in_cm⁻¹_with_no_LO–TO_splitting": 636, "zero_point_energy_in_eV_an_atom": 0.063, "entropy_at_298_K_in_J/K_a_mole_of_formula_units": 92.0}}, "run_times": ["rev-vdW-DF2 relaxation of a crystal (10 atoms): 8 s on 16 vCPUs (AMD EPYC).", "rev-vdW-DF2 single point, with a search for lower electronic states (10 atoms): 14 s on 16 vCPUs (AMD EPYC).", "r²SCAN+rVV10 single point, with a search for lower electronic states (10 atoms): 28 s on 16 vCPUs (AMD EPYC).", "optB88-vdW single point, with a search for lower electronic states (10 atoms): 14 s on 16 vCPUs (AMD EPYC).", "RPBE single point, with a search for lower electronic states (10 atoms): 13 s on 16 vCPUs (AMD EPYC).", "rev-vdW-DF2 forces for phonopy's finite displacements, in the DFT code (40 atoms): 62 s on 16 vCPUs (AMD EPYC)."]}